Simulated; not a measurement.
{"material": "Pnma CaTiO₃(010) on I4/mmm Na₂HgO₂(001)", "family": "junctions of semiconductors and insulators", "design": {"substrate": "Na2HgO2", "film": "CaTiO3", "fit": 1}, "method": "One abrupt interface between two stoichiometric slabs in vacuum, at 0 K, with the film strained to the substrate. Indices are on the axes of each space group's standard setting. Each crystal was relaxed beforehand in r²SCAN+rVV10 in VASP. The learned potential PET-MAD ranked its faces and endings, and with D3 chose the arrangement, and but for magnetic metals and some other magnets set the film's thinning and inner displacements and each slab's far face, which DFT holds as they are. r²SCAN+rVV10 in our DFT code (PAW, 480 eV, dipole correction) relaxed up to 6 Å on each side of the interface, and the same atoms of each slab alone, for up to three pairs of endings. The values are those of the pair with the highest work of separation less the cost of its two cuts, which is the potential's less what the bare slabs gain in DFT. Band edges are those of the unstrained bulk crystals in HSE06, plus any spin–orbit shift from r²SCAN in VASP, lined up by the atoms' potentials in each slab's middle, and followed to the interface along any field there.", "check_against_measurements": {"summary": "The valence offsets were compared with published measurements on 103 pairs, whatever face was measured, and the conduction offsets on 40, many of them derived from measured gaps. They were 0.91 and 0.93 eV off (root mean square). Half of the valence offsets were within 0.38 eV, but 19 missed by over 1 eV, and the worst by 3.9 eV. Sorted afterwards, those with a face that is said to be made neutral by a partly filled plane, or with a warning of a field, did no better than predicting no change, and those with a gap of over 6 eV were about 1.2 eV off. The work and the dipole are unchecked. About a fifth of the library was added after this comparison: most of its magnets, ordered alloys and semimetals, every crystal of over 24 atoms, and those with Pr, Nd or a noble gas.", "properties": {"valence offset": {"bar": "missed, with a mean error in a change of 0.92 eV, against a bar of 0.35 and 1.76 for predicting no change", "least_change_taken_as_resolved": "0.95 eV"}, "conduction offset": {"bar": "missed, with a mean error in a change of 0.70 eV, against a bar of 0.35 and 1.42 for predicting no change", "least_change_taken_as_resolved": "0.95 eV"}}}, "known_limit": "Our DFT code often warns that a k-mesh, which is shifted off Γ, lacks the crystal's symmetry. For 107 bulk crystals with that warning, the HSE06 gaps were within 0.1 eV of VASP's. Its effect on the slabs is untested.", "warnings": ["Nothing tests how far the two crystals would react in time, or whether this interface could be grown. Other faces, endings or oxygen contents can give very different values."], "substrate": {"formula": "Na2HgO2", "space_group": "I4/mmm", "lattice_lengths_A": [3.349, 3.349, 13.312], "face": "(001)", "cells_in_the_ending": 1, "outer_planes_before_relaxing": "Na, O at 0.4 Å, Hg at 2.4 Å", "on_the_relaxed_bare_face": "each element's outermost atom lies at a depth of 0.0 Å for Na, 0.3 Å for O and 2.3 Å for Hg", "hse06_gap_eV": 2.79, "r2scan_rvv10_gap_without_spin_orbit_coupling_eV": 1.97, "spin_orbit_coupling_included": true, "bare_ionisation_energy_eV": 4.48, "bare_electron_affinity_eV": 1.68}, "film": {"formula": "CaTiO3", "space_group": "Pnma", "lattice_lengths_A": [5.444, 7.62, 5.363], "face": "(010)", "cells_in_the_ending": 1, "outer_planes_before_relaxing": "O₂, Ti₂ at 0.3 Å, O₂ at 0.6 Å, Ca₂O₂ at 2.2 Å", "on_the_relaxed_bare_face": "each element's outermost atom lies at a depth of 0.0 Å for O, 0.4 Å for Ti and 2.1 Å for Ca", "note": "The lattice lengths are the unstrained crystal's, and the bare levels the strained film's.", "hse06_gap_eV": 3.93, "r2scan_rvv10_gap_without_spin_orbit_coupling_eV": 2.82, "spin_orbit_coupling_included": false, "bare_ionisation_energy_eV": 7.66, "bare_electron_affinity_eV": 3.74}, "fit": "2 cells of CaTiO₃(010) on 5 of Na₂HgO₂(001), with [10-1] along [2-10], in 56.1 Å² and 175 atoms; the film is strained by −1.2% and −2.7% in the plane and +1.5% along its normal", "values": {"valence_offset_eV": -1.08, "conduction_offset_eV": 0.06, "work_of_separation_J_per_m2": 0.75, "shortest_distance_across_A": 1.86, "interface_dipole_eV": 2.11, "alignment": "between types I and II, as the two conduction edges are nearly level"}, "standard_errors": {}, "definitions": {"valence_offset_eV": "The film's valence edge less the substrate's.", "conduction_offset_eV": "The film's conduction edge less the substrate's.", "work_of_separation_J_per_m2": "The energy to part the interface into two relaxed slabs, with the film still strained.", "shortest_distance_across_A": "The shortest distance between an atom of the substrate and one of the film.", "interface_dipole_eV": "How far joining raises the film's levels against the substrate's, from where a common vacuum level puts them."}, "search": ["the learned potential PET-MAD, with D3's dispersion, relaxed 32 placings of 2 pairs of endings, and has a work of separation of 0.89 J/m² for this one", "Na₂HgO₂ ends, before relaxing and in one cell of its face, in Na, O at 0.4 Å, Hg at 2.4 Å", "CaTiO₃ ends, before relaxing and in one cell of its face, in O₂, Ti₂ at 0.3 Å, O₂ at 0.6 Å, Ca₂O₂ at 2.2 Å"], "other_endings": ["in the same DFT with CaTiO₃ ending in Ca₂O₂, O₂ at 1.6 Å, Ti₂ at 1.9 Å, O₂ at 2.2 Å, which ranks 0.19 J/m² behind: valence offset +0.27 eV, conduction offset +1.40 eV, dipole +0.95 eV and work of separation 0.57 J/m², with a bare ionisation energy of 5.16 eV for CaTiO₃ and O–Na nearest across (its joined cell's furthest atom, of Ca, moved 0.47 Å)"], "bonding": "shortest distance across 1.86 Å (Ti–O, the film's atom first); contacts within 1.17 times their covalent radii and 0.7 Å of both atoms' shortest: Ti–O 1.8 per nm² at 1.86 Å, O–Na 8.9 per nm² at 2.41–2.62 Å, Ti–Na 8.9 per nm² at 2.96–3.06 Å", "structure": {"cell_A": [[3.349, 6.698, 0.0], [-6.698, 3.349, 0.0], [0.0, 0.0, 51.2]], "symbols": "Na O Hg O Na Na O Hg O Na Na O Hg O Na Na O Hg O Na Na O Hg O Na Na O Hg O Na Na O Hg O Na Na O Hg O Na Na O Hg O Na Na O Hg O Na Na O Hg O Na Na O Hg O Na Na O Hg O Na Na O Hg O Na Na O Hg O Na Ca Ca O O O O Ti Ti O O Ca Ca O O O O Ti Ti O O Ca Ca O O O O Ti Ti O O Ca Ca O O O O Ti Ti O O Ca Ca O O O O Ti Ti O O Ca Ca O O O O Ti Ti O O Ca Ca O O O O Ti Ti O O Ca Ca O O O O Ti Ti O O Ca Ca O O O O Ti Ti O O Ca Ca O O O O Ti Ti O O", "substrate_atoms": 75, "positions_from_the_learned_potential_A": [[-1.67, 5.02, 6.68], [0.01, 6.7, 7.0], [-3.34, 3.35, 8.99], [-3.35, 3.35, 10.97], [-1.67, 5.02, 11.33], [-3.35, 3.35, 13.26], [-1.67, 5.02, 13.63], [-1.67, 5.02, 15.63], [-1.67, 5.02, 17.62], [-3.35, 3.35, 17.99], [-1.66, 5.03, 19.97], [0.0, 6.73, 20.19], [-3.37, 3.31, 22.81], [-3.38, 3.24, 24.89], [-1.49, 5.03, 24.82], [-1.67, 8.37, 6.68], [-3.34, 3.35, 7.0], [-3.34, 6.7, 8.99], [-3.35, 6.7, 10.97], [-1.67, 8.37, 11.33], [-3.35, 6.7, 13.26], [-1.67, 8.37, 13.63], [-1.67, 8.37, 15.63], [-1.67, 8.37, 17.62], [-3.35, 6.7, 17.99], [-1.7, 8.36, 19.94], [-3.35, 3.35, 20.84], [-3.34, 6.67, 22.25], [-3.37, 6.66, 24.23], [-1.92, 8.38, 24.82], [-5.02, 5.02, 6.68], [-3.34, 6.7, 7.0], [-6.69, 3.35, 8.99], [3.35, 6.7, 10.97], [-5.02, 5.02, 11.33], [-6.7, 3.35, 13.26], [-5.02, 5.02, 13.63], [-5.02, 5.02, 15.63], [-5.02, 5.02, 17.62], [-6.7, 3.35, 17.99], [-5.04, 5.04, 19.96], [-3.35, 6.67, 20.26], [-6.65, 3.37, 22.17], [-6.63, 3.38, 24.13], [-5.05, 5.23, 24.84], [1.68, 5.02, 6.68], [-6.69, 3.35, 7.0], [0.01, 3.35, 8.99], [-0.0, 3.35, 10.97], [1.67, 5.02, 11.33], [0.0, 3.35, 13.26], [1.67, 5.02, 13.63], [1.67, 5.02, 15.63], [1.67, 5.02, 17.62], [0.0, 3.35, 17.99], [1.67, 5.02, 19.9], [-6.67, 3.35, 20.19], [-0.05, 3.31, 22.27], [-0.09, 3.31, 24.25], [1.63, 5.11, 24.37], [-1.67, 1.67, 6.68], [0.01, 3.35, 7.0], [0.01, 6.7, 8.99], [-0.0, 6.7, 10.97], [-1.67, 1.67, 11.33], [0.0, 6.7, 13.26], [-1.67, 1.67, 13.63], [-1.67, 1.67, 15.63], [-1.67, 1.67, 17.62], [0.0, 6.7, 17.99], [-1.66, 1.66, 19.95], [-0.03, 3.35, 20.28], [-0.05, 6.75, 22.17], [-0.08, 6.78, 24.14], [-1.71, 1.41, 24.82], [0.87, 7.51, 44.34], [-0.86, 4.33, 44.35], [-0.19, 1.37, 44.52], [-3.72, 3.58, 44.52], [-1.68, 2.86, 42.83], [1.01, 3.17, 42.82], [-3.51, 3.34, 42.62], [-0.16, 1.68, 42.62], [-5.38, 3.83, 42.35], [1.97, 6.87, 42.35], [-4.54, 5.78, 40.63], [-2.88, 9.16, 40.63], [-0.21, 2.04, 40.65], [-3.33, 3.03, 40.65], [2.04, 6.85, 39.03], [-5.35, 3.88, 39.02], [-0.18, 1.67, 38.73], [-3.52, 3.35, 38.73], [0.97, 3.2, 38.44], [-1.7, 2.81, 38.44], [0.84, 7.63, 36.8], [-0.81, 4.22, 36.8], [-0.14, 1.29, 36.8], [-3.73, 3.69, 36.8], [-1.7, 2.81, 35.15], [0.96, 3.2, 35.16], [-3.52, 3.35, 34.86], [-0.17, 1.67, 34.86], [-5.35, 3.88, 34.57], [2.03, 6.85, 34.57], [-4.54, 5.76, 32.93], [-2.88, 9.17, 32.93], [-0.21, 2.06, 32.93], [-3.32, 3.01, 32.93], [2.07, 6.83, 31.36], [-5.33, 3.89, 31.29], [-0.21, 1.65, 31.06], [-3.53, 3.35, 30.95], [0.99, 3.19, 30.67], [-1.66, 2.81, 30.73], [0.72, 7.79, 28.93], [-0.92, 4.13, 28.96], [-0.18, 1.22, 29.09], [-3.64, 3.59, 29.08], [-1.77, 2.67, 27.28], [0.82, 3.23, 27.49], [-3.45, 3.38, 26.74], [-0.1, 1.6, 27.32], [-5.33, 3.96, 26.89], [2.04, 6.8, 26.83], [-4.15, 5.83, 44.34], [-2.53, 9.35, 44.35], [-1.86, 6.39, 44.52], [1.31, 5.25, 44.52], [-3.35, 7.88, 42.83], [-0.66, 8.19, 42.82], [1.52, 5.02, 42.62], [-1.84, 6.71, 42.62], [-0.36, 5.5, 42.35], [-3.05, 5.2, 42.35], [0.48, 7.45, 40.63], [-1.2, 4.14, 40.63], [-1.88, 7.06, 40.65], [1.69, 4.71, 40.65], [-2.99, 5.17, 39.03], [-0.32, 5.55, 39.02], [-1.85, 6.69, 38.73], [1.5, 5.02, 38.73], [-0.71, 8.22, 38.44], [-3.37, 7.84, 38.44], [-4.19, 5.96, 36.8], [-2.49, 9.24, 36.8], [-1.81, 6.31, 36.8], [1.3, 5.36, 36.8], [-3.37, 7.84, 35.15], [-0.71, 8.22, 35.16], [1.5, 5.02, 34.86], [-1.85, 6.7, 34.86], [-0.33, 5.55, 34.57], [-2.99, 5.17, 34.57], [0.49, 7.43, 32.93], [-1.21, 4.15, 32.93], [-1.88, 7.08, 32.93], [1.71, 4.68, 32.93], [-2.97, 5.18, 31.28], [-0.31, 5.56, 31.34], [-1.88, 6.72, 31.05], [1.46, 4.98, 31.04], [-0.68, 8.19, 30.73], [-3.35, 7.86, 30.69], [-4.2, 5.85, 28.96], [-2.4, 9.2, 28.95], [-1.75, 6.31, 29.08], [1.22, 5.47, 29.12], [-3.48, 7.72, 27.48], [-0.88, 8.25, 27.22], [1.51, 5.13, 27.38], [-1.78, 6.61, 27.29], [-0.34, 5.53, 26.87], [-2.96, 5.17, 26.87]], "relaxed_positions_A": [[-1.67, 5.02, 6.68], [0.01, 6.7, 7.0], [-3.34, 3.35, 8.99], [-3.35, 3.35, 10.97], [-1.67, 5.02, 11.33], [-3.35, 3.35, 13.26], [-1.67, 5.02, 13.63], [-1.67, 5.02, 15.63], [-1.67, 5.02, 17.62], [-3.35, 3.35, 17.99], [-1.67, 5.03, 19.99], [0.0, 6.72, 20.2], [-3.37, 3.31, 22.86], [-3.37, 3.25, 24.93], [-1.49, 5.04, 24.85], [-1.67, 8.37, 6.68], [-3.34, 3.35, 7.0], [-3.34, 6.7, 8.99], [-3.35, 6.7, 10.97], [-1.67, 8.37, 11.33], [-3.35, 6.7, 13.26], [-1.67, 8.37, 13.63], [-1.67, 8.37, 15.63], [-1.67, 8.37, 17.62], [-3.35, 6.7, 17.99], [-1.69, 8.36, 19.96], [-3.36, 3.34, 20.88], [-3.35, 6.67, 22.26], [-3.38, 6.68, 24.23], [-1.93, 8.41, 24.87], [-5.02, 5.02, 6.68], [-3.34, 6.7, 7.0], [-6.69, 3.35, 8.99], [3.35, 6.7, 10.97], [-5.02, 5.02, 11.33], [-6.7, 3.35, 13.26], [-5.02, 5.02, 13.63], [-5.02, 5.02, 15.63], [-5.02, 5.02, 17.62], [-6.7, 3.35, 17.99], [-5.03, 5.04, 19.98], [-3.35, 6.67, 20.28], [-6.64, 3.38, 22.17], [-6.63, 3.4, 24.13], [-5.04, 5.25, 24.88], [1.68, 5.02, 6.68], [-6.69, 3.35, 7.0], [0.01, 3.35, 8.99], [-0.0, 3.35, 10.97], [1.67, 5.02, 11.33], [0.0, 3.35, 13.26], [1.67, 5.02, 13.63], [1.67, 5.02, 15.63], [1.67, 5.02, 17.62], [0.0, 3.35, 17.99], [1.67, 5.02, 19.92], [-6.67, 3.35, 20.2], [-0.06, 3.32, 22.27], [-0.09, 3.33, 24.24], [1.63, 5.13, 24.4], [-1.67, 1.67, 6.68], [0.01, 3.35, 7.0], [0.01, 6.7, 8.99], [-0.0, 6.7, 10.97], [-1.67, 1.67, 11.33], [0.0, 6.7, 13.26], [-1.67, 1.67, 13.63], [-1.67, 1.67, 15.63], [-1.67, 1.67, 17.62], [0.0, 6.7, 17.99], [-1.67, 1.66, 19.97], [-0.03, 3.35, 20.29], [-0.06, 6.77, 22.17], [-0.09, 6.81, 24.13], [-1.72, 1.43, 24.86], [0.88, 7.51, 44.39], [-0.85, 4.33, 44.4], [-0.18, 1.37, 44.57], [-3.71, 3.58, 44.57], [-1.68, 2.86, 42.88], [1.01, 3.16, 42.87], [-3.5, 3.34, 42.68], [-0.16, 1.68, 42.68], [-5.38, 3.83, 42.4], [1.98, 6.87, 42.4], [-4.53, 5.78, 40.68], [-2.87, 9.16, 40.68], [-0.2, 2.04, 40.7], [-3.32, 3.03, 40.7], [2.04, 6.85, 39.08], [-5.34, 3.88, 39.08], [-0.17, 1.67, 38.78], [-3.52, 3.34, 38.78], [0.97, 3.19, 38.49], [-1.69, 2.81, 38.49], [0.84, 7.63, 36.85], [-0.81, 4.22, 36.85], [-0.13, 1.29, 36.85], [-3.72, 3.68, 36.85], [-1.69, 2.81, 35.21], [0.97, 3.19, 35.21], [-3.52, 3.34, 34.91], [-0.17, 1.67, 34.91], [-5.34, 3.88, 34.62], [2.04, 6.85, 34.62], [-4.53, 5.76, 32.98], [-2.88, 9.17, 32.98], [-0.2, 2.05, 32.98], [-3.31, 3.01, 32.98], [2.07, 6.83, 31.41], [-5.33, 3.89, 31.33], [-0.2, 1.64, 31.11], [-3.52, 3.35, 30.99], [0.99, 3.19, 30.72], [-1.66, 2.81, 30.77], [0.73, 7.78, 28.97], [-0.92, 4.12, 29.0], [-0.17, 1.21, 29.13], [-3.62, 3.59, 29.11], [-1.76, 2.66, 27.31], [0.83, 3.23, 27.54], [-3.45, 3.39, 26.78], [-0.11, 1.59, 27.36], [-5.32, 3.96, 26.92], [2.06, 6.79, 26.86], [-4.15, 5.83, 44.39], [-2.53, 9.35, 44.4], [-1.86, 6.39, 44.57], [1.31, 5.25, 44.57], [-3.35, 7.88, 42.88], [-0.66, 8.19, 42.87], [1.52, 5.01, 42.68], [-1.83, 6.71, 42.68], [-0.36, 5.5, 42.4], [-3.05, 5.19, 42.4], [0.49, 7.45, 40.68], [-1.2, 4.14, 40.68], [-1.88, 7.06, 40.7], [1.7, 4.71, 40.7], [-2.98, 5.17, 39.08], [-0.32, 5.55, 39.08], [-1.84, 6.69, 38.78], [1.5, 5.02, 38.78], [-0.7, 8.22, 38.49], [-3.37, 7.84, 38.49], [-4.18, 5.95, 36.85], [-2.48, 9.24, 36.85], [-1.81, 6.31, 36.85], [1.3, 5.36, 36.85], [-3.37, 7.84, 35.21], [-0.7, 8.22, 35.21], [1.51, 5.02, 34.91], [-1.84, 6.69, 34.91], [-0.32, 5.55, 34.62], [-2.98, 5.17, 34.62], [0.49, 7.43, 32.98], [-1.2, 4.15, 32.98], [-1.88, 7.08, 32.98], [1.71, 4.68, 32.98], [-2.97, 5.18, 31.32], [-0.31, 5.56, 31.39], [-1.86, 6.72, 31.1], [1.47, 4.98, 31.08], [-0.68, 8.19, 30.76], [-3.35, 7.85, 30.73], [-4.19, 5.86, 29.01], [-2.39, 9.2, 29.0], [-1.73, 6.31, 29.12], [1.23, 5.48, 29.16], [-3.47, 7.71, 27.53], [-0.87, 8.25, 27.26], [1.51, 5.12, 27.42], [-1.77, 6.61, 27.33], [-0.33, 5.53, 26.91], [-2.95, 5.17, 26.9]], "largest_force_eV_per_A": 0.066}, "run_times": ["structure search with the learned potential PET-MAD and D3 (175 atoms): 413 s on 16 vCPUs (AMD EPYC).", "r²SCAN+rVV10 potentials and edges of a bulk crystal in our DFT code, 2 runs (5 to 20 atoms): 4 to 10 s each on 16 vCPUs (AMD EPYC).", "HSE06 band edges of a bulk crystal in our DFT code (5 atoms): 7 s on 16 vCPUs (AMD EPYC).", "HSE06 band edges of a bulk crystal in our DFT code (20 atoms): 12 s on 60 vCPUs (AMD EPYC).", "r²SCAN+rVV10 relaxation of a slab in our DFT code, 5 runs (75 to 175 atoms): 66 to 1,049 s each on 16 vCPUs (Intel Xeon).", "r²SCAN+rVV10 single point of a slab in our DFT code, 5 runs (75 to 175 atoms): 128 to 405 s each on 16 vCPUs (Intel Xeon)."]}